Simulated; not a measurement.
{"series": "Reactions of Co(Me-amd)2 in the gas: abstraction at C–H", "what_changes": "the other molecule", "about": "These values are gathered from the members' own records, and the series may have further members that aren't given here. A pair of members is compared in the methods that have both. The methods disagree on it if two put it in opposite orders, each by more than any stated margin, and it's otherwise too close to tell if one is within that margin. Signs are counted likewise. A percentage is null where the mean size is within the margin. Agreement between methods doesn't show that they're right.", "quantities": [{"quantity": "the reaction's enthalpy at 298 K, in kJ/mol", "methods_and_checks": ["Single points in def2-TZVPD in PySCF, on ωB97X-D3(BJ) structures (or in a few cases ωB97X-V's) that the learned potential OrbMol-v2 proposed, with harmonic thermal terms. Each is one reaction of free molecules in the gas, which was listed by rule, and the pair may react faster in another way. Against measurements on small molecules, ωB97M-V missed three of our five marks. Its reaction enthalpies are off by 7 kJ/mol on average (8%) in 27 cases with no transition metal, which passed, and by 20 (24%) in 14 with one, which missed. Its 16 rates of abstraction are off threefold on average, which passed. Its 12 other rates are off twentyfold, and their changes between like cases by 106%, which missed. The worst are its only two of transition metals: Ti(NMe2)4 with NH3 is ten million times too slow, for no known reason, and Fe(CO)4 with H2, which changes spin, 20,000 times too fast. Its 20 activation energies are off by 7 kJ/mol (42%), which missed. In that order CCSD(T), which lacks that Ti case, is off by 6%, 16%, elevenfold, eightfold and 21%. Four more cases have no calculated rate. Nearly all the rates are of silanes and germanes, and none is of Mo, W, Ru, Rh or Ir, nor of an exchange between centres, a silylation, an addition to an oxo or a transfer of O."], "members": [{"member": "Co(Me-amd)2 + CH3 → Co(CH3NC(CH2)NCH3)(Me-amd) + CH4 (Me-amd is N,N'-dimethylacetamidinate, C4H9N2) (Co(Me-amd)2 as a quartet) (Co(CH3NC(CH2)NCH3)(Me-amd) as a quintet)", "note": "Its own record has doubts.", "ωB97M-V": -29.2, "PW6B95-D3(BJ)": -35.1, "PBE0-D3(BJ)": -31.7, "r²SCAN-D4": -33.2}, {"member": "Co(Me-amd)2 + CH3 → Co(CH3NC(CH3)NCH2)(Me-amd) + CH4 (Me-amd is N,N'-dimethylacetamidinate, C4H9N2) (Co(Me-amd)2 as a quartet) (Co(CH3NC(CH3)NCH2)(Me-amd) as a triplet)", "note": "Its own record has doubts.", "ωB97M-V": -85.5, "PW6B95-D3(BJ)": -96.7, "PBE0-D3(BJ)": -83.8, "r²SCAN-D4": -107.7}, {"member": "Co(Me-amd)2 + H → Co(CH3NC(CH2)NCH3)(Me-amd) + H2 (Me-amd is N,N'-dimethylacetamidinate, C4H9N2) (Co(Me-amd)2 as a quartet) (Co(CH3NC(CH2)NCH3)(Me-amd) as a quintet)", "note": "Its own record has doubts.", "ωB97M-V": -21.6, "PW6B95-D3(BJ)": -26.9, "PBE0-D3(BJ)": -20.6, "r²SCAN-D4": -42.1}, {"member": "Co(Me-amd)2 + H → Co(CH3NC(CH3)NCH2)(Me-amd) + H2 (Me-amd is N,N'-dimethylacetamidinate, C4H9N2) (Co(Me-amd)2 as a quartet) (Co(CH3NC(CH3)NCH2)(Me-amd) as a triplet)", "note": "Its own record has doubts.", "ωB97M-V": -77.9, "PW6B95-D3(BJ)": -88.5, "PBE0-D3(BJ)": -72.7, "r²SCAN-D4": -116.5}, {"member": "Co(Me-amd)2 + OH → Co(CH3NC(CH2)NCH3)(Me-amd) + H2O (Me-amd is N,N'-dimethylacetamidinate, C4H9N2) (Co(Me-amd)2 as a quartet) (Co(CH3NC(CH2)NCH3)(Me-amd) as a quintet)", "note": "Its own record has doubts.", "ωB97M-V": -80.1, "PW6B95-D3(BJ)": -82.3, "PBE0-D3(BJ)": -83.4, "r²SCAN-D4": -91.7}, {"member": "Co(Me-amd)2 + OH → Co(CH3NC(CH3)NCH2)(Me-amd) + H2O (Me-amd is N,N'-dimethylacetamidinate, C4H9N2) (Co(Me-amd)2 as a quartet) (Co(CH3NC(CH3)NCH2)(Me-amd) as a triplet)", "note": "Its own record has doubts.", "ωB97M-V": -136.4, "PW6B95-D3(BJ)": -143.9, "PBE0-D3(BJ)": -135.6, "r²SCAN-D4": -166.1}], "agreement": {"margin": 4.0, "all methods": {"on_each_member's_sign": {"agree": 6, "disagree": 0}, "on_each_pair's_order": {"agree": 11, "disagree": 3, "too_close_to_tell": 1}}, "PW6B95-D3(BJ) against ωB97M-V": {"on_each_member's_sign": {"agree": 6, "disagree": 0}, "on_each_pair's_order": {"agree": 14, "disagree": 0, "too_close_to_tell": 1}, "mean_difference": -7.12, "mean_absolute_difference_as_percent_of_the_mean_size": 9.9, "mean_absolute_difference_in_changes_between_members_as_percent_of_their_mean_size": 8.4}, "PBE0-D3(BJ) against ωB97M-V": {"on_each_member's_sign": {"agree": 6, "disagree": 0}, "on_each_pair's_order": {"agree": 13, "disagree": 0, "too_close_to_tell": 2}, "mean_difference": 0.483, "mean_absolute_difference_as_percent_of_the_mean_size": 3.4, "mean_absolute_difference_in_changes_between_members_as_percent_of_their_mean_size": 7.4}, "r²SCAN-D4 against ωB97M-V": {"on_each_member's_sign": {"agree": 6, "disagree": 0}, "on_each_pair's_order": {"agree": 12, "disagree": 2, "too_close_to_tell": 1}, "mean_difference": -21.1, "mean_absolute_difference_as_percent_of_the_mean_size": 29.4, "mean_absolute_difference_in_changes_between_members_as_percent_of_their_mean_size": 30.7}}}, {"quantity": "the enthalpy of the fastest path's highest saddle over the free reactants at 298 K, in kJ/mol", "methods_and_checks": ["Single points in def2-TZVPD in PySCF, on ωB97X-D3(BJ) structures (or in a few cases ωB97X-V's) that the learned potential OrbMol-v2 proposed, with harmonic thermal terms. Each is one reaction of free molecules in the gas, which was listed by rule, and the pair may react faster in another way. Against measurements on small molecules, ωB97M-V missed three of our five marks. Its reaction enthalpies are off by 7 kJ/mol on average (8%) in 27 cases with no transition metal, which passed, and by 20 (24%) in 14 with one, which missed. Its 16 rates of abstraction are off threefold on average, which passed. Its 12 other rates are off twentyfold, and their changes between like cases by 106%, which missed. The worst are its only two of transition metals: Ti(NMe2)4 with NH3 is ten million times too slow, for no known reason, and Fe(CO)4 with H2, which changes spin, 20,000 times too fast. Its 20 activation energies are off by 7 kJ/mol (42%), which missed. In that order CCSD(T), which lacks that Ti case, is off by 6%, 16%, elevenfold, eightfold and 21%. Four more cases have no calculated rate. Nearly all the rates are of silanes and germanes, and none is of Mo, W, Ru, Rh or Ir, nor of an exchange between centres, a silylation, an addition to an oxo or a transfer of O."], "members": [{"member": "Co(Me-amd)2 + CH3 → Co(CH3NC(CH2)NCH3)(Me-amd) + CH4 (Me-amd is N,N'-dimethylacetamidinate, C4H9N2) (Co(Me-amd)2 as a quartet) (Co(CH3NC(CH2)NCH3)(Me-amd) as a quintet)", "note": "Its own record has doubts.", "ωB97M-V": 43.8, "PW6B95-D3(BJ)": 33.9, "PBE0-D3(BJ)": 28.3, "r²SCAN-D4": 27.7}, {"member": "Co(Me-amd)2 + CH3 → Co(CH3NC(CH3)NCH2)(Me-amd) + CH4 (Me-amd is N,N'-dimethylacetamidinate, C4H9N2) (Co(Me-amd)2 as a quartet) (Co(CH3NC(CH3)NCH2)(Me-amd) as a triplet)", "note": "Its own record has doubts.", "ωB97M-V": 62.8, "PW6B95-D3(BJ)": 41.7, "PBE0-D3(BJ)": 45.3, "r²SCAN-D4": 13.8}, {"member": "Co(Me-amd)2 + H → Co(CH3NC(CH2)NCH3)(Me-amd) + H2 (Me-amd is N,N'-dimethylacetamidinate, C4H9N2) (Co(Me-amd)2 as a quartet) (Co(CH3NC(CH2)NCH3)(Me-amd) as a quintet)", "note": "Its own record has doubts.", "ωB97M-V": 33.8, "PW6B95-D3(BJ)": 24.2, "PBE0-D3(BJ)": 20.2, "r²SCAN-D4": 2.8}, {"member": "Co(Me-amd)2 + H → Co(CH3NC(CH3)NCH2)(Me-amd) + H2 (Me-amd is N,N'-dimethylacetamidinate, C4H9N2) (Co(Me-amd)2 as a quartet) (Co(CH3NC(CH3)NCH2)(Me-amd) as a triplet)", "note": "Its own record has doubts.", "ωB97M-V": -11.8, "PW6B95-D3(BJ)": -26.9, "PBE0-D3(BJ)": -31.8, "r²SCAN-D4": -79.1}, {"member": "Co(Me-amd)2 + OH → Co(CH3NC(CH2)NCH3)(Me-amd) + H2O (Me-amd is N,N'-dimethylacetamidinate, C4H9N2) (Co(Me-amd)2 as a quartet) (Co(CH3NC(CH2)NCH3)(Me-amd) as a quintet)", "note": "Its own record has doubts.", "ωB97M-V": -38.3, "PW6B95-D3(BJ)": -42.5, "PBE0-D3(BJ)": -54.9, "r²SCAN-D4": -70.7}], "agreement": {"margin": 4.0, "all methods": {"on_each_member's_sign": {"agree": 4, "disagree": 0, "too_close_to_tell": 1}, "on_each_pair's_order": {"agree": 8, "disagree": 2}}, "PW6B95-D3(BJ) against ωB97M-V": {"on_each_member's_sign": {"agree": 5, "disagree": 0}, "on_each_pair's_order": {"agree": 10, "disagree": 0}, "mean_difference": -12.0, "mean_absolute_difference_as_percent_of_the_mean_size": 31.4, "mean_absolute_difference_in_changes_between_members_as_percent_of_their_mean_size": 15.2}, "PBE0-D3(BJ) against ωB97M-V": {"on_each_member's_sign": {"agree": 5, "disagree": 0}, "on_each_pair's_order": {"agree": 10, "disagree": 0}, "mean_difference": -16.6, "mean_absolute_difference_as_percent_of_the_mean_size": 43.7, "mean_absolute_difference_in_changes_between_members_as_percent_of_their_mean_size": 5.7}, "r²SCAN-D4 against ωB97M-V": {"on_each_member's_sign": {"agree": 4, "disagree": 0, "too_close_to_tell": 1}, "on_each_pair's_order": {"agree": 8, "disagree": 2}, "mean_difference": -39.2, "mean_absolute_difference_as_percent_of_the_mean_size": 102.8, "mean_absolute_difference_in_changes_between_members_as_percent_of_their_mean_size": 46.7}}}]}